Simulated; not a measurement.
{"material": "I4/mmm TaNi₂(110) on R-3m Bi₂Te₃(0001)", "family": "metals on semiconductors and insulators", "design": {"substrate": "Bi2Te3", "film": "TaNi2", "fit": 1}, "method": "One abrupt interface between two stoichiometric slabs in vacuum, at 0 K, with the film strained to the substrate. Indices are on the axes of each space group's standard setting. Each crystal was relaxed beforehand in r²SCAN+rVV10 in VASP. The learned potential PET-MAD ranked its faces and endings, and with D3 chose the arrangement, and but for magnetic metals and some other magnets set the film's thinning and inner displacements and each slab's far face, which DFT holds as they are. r²SCAN+rVV10 in our DFT code (PAW, 480 eV, dipole correction) relaxed up to 6 Å on each side of the interface, and the same atoms of each slab alone, for up to three pairs of endings. The values are those of the pair with the highest work of separation less the cost of its two cuts, which is the potential's less what the bare slabs gain in DFT. Band edges are those of the unstrained bulk crystals in HSE06, plus any spin–orbit shift, lined up by the atoms' potentials in each slab's middle, and followed to the interface along any field there. The spin–orbit shifts of Bi₂Te₃ are HSE06's own, on that build. They're how far the whole zone's edges move, against the mean potential, when the coupling is turned on.", "check_against_measurements": {"summary": "The barriers were compared with published measurements on 249 pairs, whatever face was measured and with a pair's two barriers related by its measured gap, and were 0.45 eV off for electrons and 0.53 for holes (root mean square), with the largest misses on wide gaps. Their differences between two substrates under one metal beat predicting none, though for electrons only narrowly without the gaps of over 5 eV, but those between two metals on one substrate didn't: they were 0.44 eV off against 0.38, though 70% of those measured at 0.2 eV or more had the right sign. The works were compared with those of 62 pairs, mostly from liquid drops on ceramics or glass and then raised by 28% (the median by which the solid metals' calculated surface energies exceed their liquids' measured surface tensions), and were 0.76 J/m² too high on average, most of all on nitrides, SiC and diamond, and their differences were worse than predicting none (1.04 against 0.54 J/m²). The dipole is unchecked. Where two metals' barriers were calculated to differ by 0.65 eV or more, the measured difference was typically a third of that, so a ranking of metals is the calculation's, and may not hold in real contacts. The 25 electron barriers that were calculated at 0.6 eV or less, with 1.5 eV or more for holes, were 0.5 eV too low on average. About a fifth of the library was added after this comparison: most of its magnets, ordered alloys and semimetals, every crystal of over 24 atoms, and those with Pr, Nd or a noble gas. Eleven electron barriers with those metals, seven of them Cr's, were then 0.77 eV off, or 0.43 without Cr on BN, which was 2.2 eV too low. Three more were stopped unfinished.", "properties": {"electron barrier": {"bar": "missed, with an error in a change of substrate of 0.63 eV, against a bar of 0.40 and 1.31 for predicting no change", "least_change_taken_as_resolved": "0.65 eV"}, "hole barrier": {"bar": "missed, with an error in a change of substrate of 0.80 eV, against a bar of 0.40 and 1.71 for predicting no change", "least_change_taken_as_resolved": "0.8 eV"}}, "failed": {"a barrier's change between two metals on one substrate": "an error of 0.44 eV, against a bar of 0.40 and 0.38 for predicting no change", "work of separation": "an error in a change of 1.04 J/m², against a bar of 0.45 and 0.54 for predicting no change"}}, "known_limit": "Against measurements of liquid metals on crystals with a gap, this method's works of separation did worse than predicting no change. They are those of ideal, clean faces, and can be many times the measured ones, above all on diamond, SiC and nitrides. Our DFT code often warns that a k-mesh, which is shifted off Γ, lacks the crystal's symmetry. For 107 bulk crystals with that warning, the HSE06 gaps were within 0.1 eV of VASP's. Its effect on the slabs is untested.", "warnings": ["Nothing tests how far the two crystals would react in time, or whether this interface could be grown. Other faces, endings or oxygen contents can give very different values."], "caution": "Some of these results are doubtful; see the notes after them.", "substrate": {"formula": "Bi2Te3", "space_group": "R-3m", "lattice_lengths_A": [4.393, 4.393, 31.582], "face": "(0001)", "cells_in_the_ending": 1, "outer_planes_before_relaxing": "Te, Bi at 1.7 Å", "on_the_relaxed_bare_face": "each element's outermost atom lies at a depth of 0.0 Å for Te and 1.7 Å for Bi", "hse06_gap_eV": 0.08, "r2scan_rvv10_gap_without_spin_orbit_coupling_eV": 0.72, "spin_orbit_coupling_included": true, "bare_ionisation_energy_eV": 5.29, "bare_electron_affinity_eV": 5.21}, "film": {"formula": "TaNi2", "space_group": "I4/mmm", "lattice_lengths_A": [3.135, 3.135, 7.807], "face": "(110)", "cells_in_the_ending": 1, "outer_planes_before_relaxing": "TaNi₂, TaNi₂ at 2.2 Å", "on_the_relaxed_bare_face": "each element's outermost atom lies at a depth of 0.0 Å for Ta and 0.1 Å for Ni", "note": "The lattice lengths are the unstrained crystal's, and the bare levels the strained film's.", "bare_work_function_eV": 4.9}, "fit": "1 cell of TaNi₂(110) on 1 of Bi₂Te₃(0001), with [1-11] along [1-210], in 16.7 Å² and 33 atoms; the film is strained by −0.9% and −2.5% in the plane and +1.3% along its normal", "values": {"electron_barrier_eV": null, "hole_barrier_eV": null, "work_of_separation_J_per_m2": 1.5, "shortest_distance_across_A": 2.59, "interface_dipole_eV": null}, "standard_errors": {"electron_barrier_eV": null, "hole_barrier_eV": null, "interface_dipole_eV": null}, "definitions": {"electron_barrier_eV": "The substrate's conduction edge less the Fermi level.", "hole_barrier_eV": "The Fermi level less the substrate's valence edge.", "work_of_separation_J_per_m2": "The energy to part the interface into two relaxed slabs, with the film still strained.", "shortest_distance_across_A": "The shortest distance between an atom of the substrate and one of the film.", "interface_dipole_eV": "How far joining raises the film's levels against the substrate's, from where a common vacuum level puts them.", "standard_errors": "Rough allowances for tied endings, a field in a slab, charge in r²SCAN's bands or a semimetal's gap on the k-mesh. They aren't statistical, and leave out the method's own error."}, "search": ["the learned potential PET-MAD, with D3's dispersion, relaxed 32 placings, and has a work of separation of 1.71 J/m² for this one", "Bi₂Te₃ ends, before relaxing and in one cell of its face, in Te, Bi at 1.7 Å", "TaNi₂ ends, before relaxing and in one cell of its face, in TaNi₂, TaNi₂ at 2.2 Å"], "other_endings": [], "bonding": "shortest distance across 2.59 Å (Ni–Te, the film's atom first); contacts within 1.17 times their covalent radii and 0.7 Å of both atoms' shortest: Ni–Te 12.0 per nm² at 2.59–2.64 Å, Ta–Te 12.0 per nm² at 3.01–3.08 Å", "structure": {"cell_A": [[4.393, 0.0, 0.0], [-2.197, 3.805, 0.0], [0.0, 0.0, 56.0]], "symbols": "Te Bi Te Bi Te Te Bi Te Bi Te Te Bi Te Bi Te Ta Ni Ni Ta Ni Ni Ta Ni Ni Ta Ni Ni Ta Ni Ni Ta Ni Ni", "substrate_atoms": 15, "positions_from_the_learned_potential_A": [[0.01, 0.0, 6.97], [2.2, 1.27, 8.68], [0.0, 2.54, 10.74], [0.0, 0.0, 12.78], [2.2, 1.27, 14.5], [0.0, 2.54, 17.51], [2.2, 3.8, 19.23], [2.2, 1.27, 21.27], [0.0, 2.54, 23.31], [2.2, 3.8, 25.02], [2.2, 1.27, 28.04], [-0.0, 2.54, 29.76], [2.18, 3.8, 31.89], [2.24, 1.32, 33.8], [-0.01, 2.53, 35.74], [2.3, 2.69, 49.03], [0.11, 1.41, 48.96], [2.28, 0.16, 48.96], [1.2, 0.78, 46.8], [1.21, 3.3, 46.83], [-1.02, 2.05, 46.83], [2.3, 2.68, 44.58], [0.1, 1.41, 44.58], [2.3, 0.15, 44.58], [1.18, 0.75, 42.34], [1.16, 3.27, 42.34], [-1.03, 1.99, 42.36], [2.3, 2.68, 40.14], [0.13, 1.43, 40.08], [2.29, 0.18, 40.07], [1.13, 0.67, 37.83], [1.15, 3.19, 37.99], [3.29, 1.9, 38.0]], "relaxed_positions_A": [[0.01, 0.0, 6.97], [2.2, 1.27, 8.68], [0.0, 2.54, 10.74], [0.0, 0.0, 12.78], [2.2, 1.27, 14.5], [0.0, 2.54, 17.51], [2.2, 3.8, 19.23], [2.2, 1.27, 21.27], [0.0, 2.54, 23.31], [2.2, 3.8, 25.02], [2.2, 1.27, 28.04], [0.0, 2.54, 29.76], [2.21, 3.79, 31.85], [2.27, 1.38, 33.8], [0.03, 2.55, 35.75], [2.26, 2.65, 49.08], [0.08, 1.38, 49.01], [2.25, 0.13, 49.01], [1.16, 0.74, 46.85], [1.18, 3.27, 46.88], [-1.05, 2.02, 46.88], [2.27, 2.65, 44.63], [0.07, 1.38, 44.63], [2.26, 0.12, 44.63], [1.17, 0.75, 42.39], [1.15, 3.29, 42.39], [-1.02, 2.01, 42.39], [2.27, 2.66, 40.17], [0.09, 1.38, 40.1], [2.25, 0.13, 40.1], [1.15, 0.72, 37.86], [1.16, 3.26, 38.03], [3.32, 1.97, 38.02]], "largest_force_eV_per_A": 0.033}, "notes_on_the_results": {"warnings": ["Spin–orbit coupling may close or invert Bi₂Te₃'s gap, so its edges may be out by a few tenths of an eV.", "The Fermi level has reached r²SCAN's own conduction band, whose carriers hold it back, so the barriers are less sure. The edges are read just behind the relaxed atoms.", "The comparison with measurements had no search of the whole zone, and took every spin–orbit shift from r²SCAN, so it doesn't test how the edges of Bi₂Te₃ are found here."], "why_null": "Values of electron_barrier_eV, hole_barrier_eV and interface_dipole_eV that aren't known to be sound are left out."}, "run_times": ["structure search with the learned potential PET-MAD and D3 (33 atoms): 87 s on 16 vCPUs (AMD EPYC).", "r²SCAN+rVV10 potentials and edges of a bulk crystal in our DFT code (5 atoms): 7 s on 16 vCPUs (AMD EPYC).", "HSE06 band edges of a bulk crystal in our DFT code (5 atoms): 10 s on 16 vCPUs (AMD EPYC).", "r²SCAN+rVV10 relaxation of a slab in our DFT code, 3 runs (15 to 33 atoms): 26 to 87 s each on 16 vCPUs (AMD EPYC, Intel Xeon).", "r²SCAN+rVV10 single point of a slab in our DFT code, 3 runs (15 to 33 atoms): 21 to 139 s each on 16 vCPUs (AMD EPYC, Intel Xeon).", "HSE06 band edges of Bi₂Te₃, at listed points and over the zone, in our DFT code (5 atoms): 14 s on 16 vCPUs (AMD EPYC).", "HSE06 band edges of Bi₂Te₃ over the zone, without and with spin–orbit coupling, each started from r²SCAN, in our DFT code (5 atoms): 174 s on 16 vCPUs (Intel Xeon)."]}